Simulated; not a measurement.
{"film": "amorphous In–Ga–Zn oxide (In:Ga:Zn = 1:1:2)", "defect": "an added N₂ molecule", "series": "N₂ molecules in amorphous In–Ga–Zn oxide (In:Ga:Zn = 1:1:2), from site to site", "method": "Plane-wave PAW DFT in our DFT code, at the one k-point (¼, ¼, ¼) and at the film's own fixed lattice. r²SCAN found the structures, with the middle of a smooth cutoff at 330 eV in the searches and then at 540 eV. HSE06, DD-PBE0 and HISS are single points at those structures, at 510 eV. DD-PBE0 has 1/ε∞ = 0.28 of exact exchange, by the film's calculated ε∞, and HISS is a double range-separated hybrid. An even number of electrons was relaxed without spin, and then tested for a lower magnetic state in r²SCAN, but not in the hybrids. \"HSE06, relaxed\" is no single point, but has each structure converged again in HSE06. At each charge DFT relaxed starting structures about the site. Where a first round of those gave a form of the wanted sort, with an even number of electrons, a learned potential proposed more. The lowest form of that sort was taken, which needn't be the lowest in the cell. Where hops were searched, it then settled, step by step, into any lower minimum that it reaches with its charge kept, either over less than 0.2 eV or, if that minimum is no hop away, by a way no higher than its lowest hop. The film wasn't annealed about it. Only whole, neutral N₂ was searched. The first starts lay within about 3.5 Å of the chosen O, and were followed wherever they relaxed to. No dispersion correction was added, which would lower a molecule's energy in the film. Its turning and rattling are treated as harmonic vibrations, which is crude in a wide void. A formation energy counts from the free molecule at rest. The edges are from a 2×2×2 mesh through Γ. Electrons that spread over more than a quarter of the atoms are the band's, and give no value. Atoms' charges and spins, lengths and harmonic wavenumbers are r²SCAN's, the last with all but the defect's own atoms held. A free energy adds the ideal gases, those atoms' modes and an O₂'s spin states, less the chosen O's three modes for each O of the film that those atoms include or replace, and no other change in the film's vibrations or edges. To see whether the glass itself had relaxed, each of r²SCAN's forms was undone and relaxed, which can miss a gain. A form one hop away wasn't, and may include one. It's the end of a hop that was recorded, and others may end lower. In, Ga and Zn count as bonded to O, F or N within 2.65, 2.35 and 2.5 Å, and to Cl within 0.35 more. Two anions are bonded within 2.1 Å, or 2.3 with Cl. A metal's count of O leaves out an added O₂. Its bond to O is broken or made if it passes that length by 0.15 Å on both sides. Coordinates are in Å from the middle of the defect's anions, or from the O that has most of a lone hole, as are a form's distances to the chosen site and to other forms. The film's change leaves out any atom that is added or taken out, with its bonds.", "film's_making": "The film is modelled by 8 cubic, periodic and stoichiometric cells of 162 atoms, with no surface and no hydrogen of their own. A learned potential cooled each from a melt, at 30 K/ps from 1,900 to 700 K, at no pressure. Most compositions were cooled more slowly, but those like this one then tend to crystallise. r²SCAN relaxed the cells to zero pressure, though a cube keeps a shear stress of about 1 GPa, and aged them: it put a vacancy (neutral, and +2) or a proton at each O, or a hydride beside each metal atom, relaxed, undid that and relaxed again, and kept any form that was over 0.04 eV lower with no O–O or metal–metal bond. A wider search can still find lower ones. A sputtered or ALD film isn't made so, and its structure may differ.", "known_errors": "At 30 sites of ten such defects in three compositions, r²SCAN's search was repeated with up to twice the starts and other random shakes. Of their 55 forms, 51 kept their energy within 0.05 eV. The other four differed by 0.3 to 0.5 eV (20 to 35% of r²SCAN's mean gap), two each way, so a search can miss a lower form. In cells four times as large, relaxed again in r²SCAN at the lower cutoff and with no new search, 55 formation energies moved by 0.13 eV, and 39 levels by 0.12 (root mean squares; both about 9% of that gap). Those of charged added O, of two holes and of two trapped electrons moved by up to 0.5. At the same structures, 16 r²SCAN levels differed in VASP by 0.04 eV, and 47 formation energies by 0.08 (root mean squares; 3 and 6% of that gap).", "lab_check": "No energy or level of this defect in an amorphous film was compared with a measurement, so those and their trends with composition are unchecked.", "cell": {"atoms": "In18 Ga18 Zn36 O90", "side_Å": 12.79, "film's_density_g/cm³": 5.67}, "site": "cell 2, site 116, an O that was chosen beside its cell's widest void", "cell's_gap_eV": {"r²SCAN": 1.35, "HSE06": 2.46, "DD-PBE0": 3.45, "HISS": 3.37, "HSE06, relaxed": 2.51}, "charges": [{"charge": "0", "starting_structures": "27", "it_is": "an N₂ molecule", "bonds": ["N–N at 1.096 Å"], "its_anions": [{"atom": "N", "its_metals_(and_how_many_O_each_has)": "none", "Bader_charge_e": -0.08}, {"atom": "N", "its_metals_(and_how_many_O_each_has)": "none", "Bader_charge_e": 0.0}], "from_the_chosen_site_Å": 2.77, "film's_change": {"furthest_move": "O by 0.32 Å"}, "atoms_within_3.5_Å_xyz": "N -0.50 0.19 -0.13; N 0.50 -0.19 0.13; O -0.11 -0.67 2.64; O 0.03 -1.70 -2.17; Zn -1.46 -2.08 -1.13; O -0.37 2.90 -0.23; O 1.45 1.79 1.94; Zn -0.02 2.29 -1.96; Ga 0.04 1.12 2.85; O 1.30 0.86 -2.68; Zn 2.77 0.04 -1.55; Ga -0.17 -0.22 -3.22; O -3.02 -0.34 1.38; O -1.62 1.88 2.38; O 3.43 -0.22 0.30; O -1.76 -2.92 0.50; In -1.83 -1.80 2.31", "its_own_atoms'_wavenumbers_cm⁻¹": [2368, 223, 199, 174, 151, 103], "formation_energy_eV": {"r²SCAN": 0.62, "HSE06": 0.99, "DD-PBE0": 0.96, "HISS": 0.87, "HSE06, relaxed": 0.99}, "to_add_for_a_free_energy_eV": {"against": "1 bar of N₂", "100 °C": 0.58}}], "note_on_the_runs": "A run of rough relaxations has up to four, with the time of all and the steps of the longest.", "run_times": ["rough r²SCAN relaxations of a search, in our DFT code, 8 runs (162 to 164 atoms): 62 to 719 s each on 4 vCPUs (AMD EPYC, Intel Xeon).", "relaxations with a learned potential, and not DFT (164 atoms): 7 s on one shared H100.", "r²SCAN relaxation and single point, in our DFT code, 2 runs (162 to 164 atoms): 222 to 628 s each on 8 vCPUs (AMD EPYC, Intel Xeon).", "single points in HSE06, DD-PBE0, HISS, with the search for lower states, in our DFT code (164 atoms): 52 s on one H100.", "HSE06 relaxation and single point, in our DFT code (164 atoms): 29 s on one H100.", "r²SCAN force constants by finite differences, in our DFT code, 2 runs (162 to 164 atoms): 488 to 1,006 s each on 8 vCPUs (Intel Xeon).", "the molecule N₂ in each method, with its modes, in our DFT code (2 atoms): 185 s on 8 vCPUs (Intel Xeon).", "rough r²SCAN relaxations of a search, in our DFT code (162 atoms): 45 s on 8 vCPUs (AMD EPYC).", "single points in HSE06, DD-PBE0, HISS, with the search for lower states, in our DFT code (162 atoms): 46 s on one H200.", "HSE06 relaxation and single point, in our DFT code (162 atoms): 19 s on one H200.", "single points in r²SCAN, HSE06, DD-PBE0, HISS, with the search for lower states, in our DFT code (162 atoms): 120 s on one H200.", "single points in HSE06, with the search for lower states, in our DFT code (162 atoms): 39 s on one H200."]}